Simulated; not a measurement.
{"formula": "Ca5Nb4O15", "space_group": "P-3m1", "property": "elastic stiffness", "method": {"name": "r²SCAN, from the stresses under small strains with the atoms relaxed, at 0 K", "program": "dft", "known_error": "In our tests of r²SCAN on semiconductors and insulators without moments, the bulk modulus was typically 6% from the measured one (167 crystals), and the shear modulus 4%, mostly too high (57)."}, "notes": ["The remaining notes are on the crystal's structure and ground state.", "In a wide-gap oxide of Ti, V, Nb, Ta, Mo or W, the gap in r²SCAN is typically 0 to 15% below the measured edge of absorption, by our tests."], "caution": "Some of these results are doubtful; see the notes after them.", "structure": {"cell": {"a": 5.576, "c": 11.302}, "sites": [["Ca", "1a", 0, 0, 0], ["Ca", "2d", "1/3", "2/3", 0.2349], ["Ca", "2d", "1/3", "2/3", 0.549], ["Nb", "2c", 0, 0, 0.3218], ["Nb", "2d", "1/3", "2/3", 0.894], ["O", "3e", 0.5, 0, 0], ["O", "6i", 0.1629, 0.8371, 0.8048], ["O", "6i", 0.1727, 0.8273, 0.3948]], "relaxed_in": "r²SCAN", "starting_structure": "a guess, made by putting other elements into another crystal's structure, and relaxing or resizing it with learned potentials"}, "values": {"bulk_modulus_GPa": null, "shear_modulus_GPa": null, "young_modulus_GPa": null, "poisson_ratio": null, "elastically_stable": null, "elastic_constants_GPa": null, "density_g_per_cm3": 4.43}, "ground_state": {"method": "r²SCAN", "program": "dft", "energy_above_hull_meV_per_atom": 94, "magnetic_order": "none"}, "notes_on_the_results": {"notes": ["A strain of about 1% moves atoms by up to 0.47 Å, and that cell ends about 5 meV per atom below the relaxed crystal. So the crystal is unstable, or only a small barrier keeps it from a lower structure, and there are no reliable elastic constants. Atoms of the site O2, counting that element's sites in the structure's order, move furthest, one of them roughly along [1−1−1], under the strain ε₃ = −1%, ε₄ = −0.8%, ε₅ = +1.3% (x along a and y in the plane of a and b).", "A linear fit to the stresses all the same gives, in GPa, C₁₁ = 142, C₁₂ = 138, C₁₃ = 56.3, C₃₃ = 171, C₄₄ = −152, C₁₄ = 57.9 (atoms relaxed under strains of about 1%, x along a and y in the plane of a and b). By those the crystal would be mechanically unstable. These numbers may be far off, and don't count as results.", "That fit includes the lower structure's stress, so its numbers aren't this crystal's."]}, "run_times": {"this_property": ["r²SCAN relaxation in a fixed cell for the elastic constants, 4 runs (24 atoms, 81 k-points, 9 steps): 27 to 34 s each on 16 vCPUs (AMD EPYC), summing to 2.0 min."]}}